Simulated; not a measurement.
{"formula": "Y3NiPd2", "space_group": "P2_1/m", "property": "orbital make-up of the electronic states", "method": {"name": "r²SCAN, with Löwdin's projections of the states", "program": "our DFT code", "known_error": "In our tests on 61 crystals, our DFT code and VASP agreed within 0.05 eV on a centre and 1 point on a share nine times in ten, but another choice of orbitals often changes a share by 10 to 60% of itself, and typically moves a centre by 0.1 eV, or by 0.3 for an early metal's d and 0.7 for a metal's p."}, "notes": ["Our DFT code projects the states on free atoms' orbitals, made orthogonal by Löwdin's method, and our own script averages over energy, so counts and shares are approximate.", "A shell's centre is the mean energy of the middle 80% of its filled states, over all its element's atoms, and its marks are the means around their 10% and 90% points. Its count includes its share of the bonds, so a formally empty shell has one too.", "Energies are from the Fermi level, and states are counted down to −12 eV, or −17 for Y 4d. A shell may have gaps between its marks, so its centre is a mean and needn't be a level. Weight in a distant band can pull a mark far out, and the centre too.", "Densities of states are of both spins, and are converged to about 5%, except beside narrow peaks and in dips. Those at the Fermi level are averaged over about 0.1 eV, so beside a steep edge they take in its tail.", "The rest of the states lies in shells that aren't named, such as most elements' outer s, or in no orbital, as between the atoms. Most metals' empty p shells aren't projected on, so their neighbours' counts and shares take in part of that weight.", "The d shell of Y is wide enough to take in part of the neighbours' states, so its weight in the filled states and at the Fermi level can be too high."], "structure": {"cell": {"a": 5.508, "b": 4.446, "c": 10.65, "beta": 97.17}, "sites": [["Y", "2e", 0.0952, 0.25, 0.2831], ["Y", "2e", 0.2392, 0.25, 0.9575], ["Y", "2e", 0.3878, 0.25, 0.6246], ["Ni", "2e", 0.7203, 0.25, 0.8593], ["Pd", "2e", 0.5719, 0.25, 0.1902], ["Pd", "2e", 0.8553, 0.25, 0.5285]], "relaxed_in": "r²SCAN", "starting_structure": "a guess, made by putting other elements into another crystal's structure, and relaxing or resizing it with learned potentials"}, "values": {"filled_shells": {"Y 4d": {"electrons_per_atom": 2.0, "centre_eV": -2.11, "lower_mark_eV": -4.2, "upper_mark_eV": -0.3}, "Ni 3d": {"electrons_per_atom": 8.9, "centre_eV": -1.57, "lower_mark_eV": -2.4, "upper_mark_eV": -1.2}, "Pd 4d": {"electrons_per_atom": 9.3, "centre_eV": -3.54, "lower_mark_eV": -4.2, "upper_mark_eV": -2.4}}, "states_at_the_fermi_level_per_eV_per_atom": 0.68, "mean_states_per_eV_per_atom_in_ranges_from_the_fermi_level": {"−1.5 to 0 eV": 0.83, "−0.3 to 0 eV": 0.62, "0 to 0.3 eV": 0.66, "0 to 1.5 eV": 0.82}, "shares_at_the_fermi_level_percent": {"Y 4d": 64, "Ni 3d": 7, "Pd 4d": 6, "the rest": 24}, "states_at_the_fermi_level_per_eV_per_atom_of_its_element": {"Y 4d": 0.86, "Ni 3d": 0.29, "Pd 4d": 0.11}}, "ground_state": {"method": "r²SCAN", "program": "our DFT code", "energy_above_hull_meV_per_atom": 16, "magnetic_order": "none"}, "notes_on_the_results": {"notes": ["Within 1.5 eV of the Fermi level the density of states, per eV and atom and averaged over about 0.1 eV, is highest (3.42) at the lower end of that range. Within 1.5 eV of the Fermi level it is lowest (0.27) at −0.95 eV."]}, "run_times": {"this_property": ["Our DFT code, r²SCAN single point with density of states (12 atoms, 224 k-points, 1,260-point k-mesh for the density of states): 56 s on 16 vCPUs (AMD EPYC)."]}}